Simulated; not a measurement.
{"material": "Fm-3m NbN(100) on R-3c AlF₃(01-12)", "family": "metals on semiconductors and insulators", "design": {"substrate": "AlF3", "film": "NbN", "fit": 1}, "method": "One abrupt interface between two stoichiometric slabs in vacuum, at 0 K, with the film strained to the substrate. Indices are on the axes of each space group's standard setting. Each crystal was relaxed beforehand in r²SCAN+rVV10 in VASP. The learned potential PET-MAD ranked its faces and endings, and with D3 chose the arrangement, and but for magnetic metals and some other magnets set the film's thinning and inner displacements and each slab's far face, which DFT holds as they are. r²SCAN+rVV10 in our DFT code (PAW, 480 eV, dipole correction) relaxed up to 6 Å on each side of the interface, and the same atoms of each slab alone, for up to three pairs of endings. The values are those of the pair with the highest work of separation less the cost of its two cuts, which is the potential's less what the bare slabs gain in DFT. Band edges are those of the unstrained bulk crystals in HSE06, plus any spin–orbit shift from r²SCAN in VASP, lined up by the atoms' potentials in each slab's middle, and followed to the interface along any field there.", "check_against_measurements": {"summary": "The barriers were compared with published measurements on 249 pairs, whatever face was measured and with a pair's two barriers related by its measured gap, and were 0.45 eV off for electrons and 0.53 for holes (root mean square), with the largest misses on wide gaps. Their differences between two substrates under one metal beat predicting none, though for electrons only narrowly without the gaps of over 5 eV, but those between two metals on one substrate didn't: they were 0.44 eV off against 0.38, though 70% of those measured at 0.2 eV or more had the right sign. The works were compared with those of 62 pairs, mostly from liquid drops on ceramics or glass and then raised by 28% (the median by which the solid metals' calculated surface energies exceed their liquids' measured surface tensions), and were 0.76 J/m² too high on average, most of all on nitrides, SiC and diamond, and their differences were worse than predicting none (1.04 against 0.54 J/m²). The dipole is unchecked. Where two metals' barriers were calculated to differ by 0.65 eV or more, the measured difference was typically a third of that, so a ranking of metals is the calculation's, and may not hold in real contacts. The 25 electron barriers that were calculated at 0.6 eV or less, with 1.5 eV or more for holes, were 0.5 eV too low on average. About a fifth of the library was added after this comparison: most of its magnets, ordered alloys and semimetals, every crystal of over 24 atoms, and those with Pr, Nd or a noble gas. Eleven electron barriers with those metals, seven of them Cr's, were then 0.77 eV off, or 0.43 without Cr on BN, which was 2.2 eV too low. Three more were stopped unfinished.", "properties": {"electron barrier": {"bar": "missed, with an error in a change of substrate of 0.63 eV, against a bar of 0.40 and 1.31 for predicting no change", "least_change_taken_as_resolved": "0.65 eV"}, "hole barrier": {"bar": "missed, with an error in a change of substrate of 0.80 eV, against a bar of 0.40 and 1.71 for predicting no change", "least_change_taken_as_resolved": "0.8 eV"}}, "failed": {"a barrier's change between two metals on one substrate": "an error of 0.44 eV, against a bar of 0.40 and 0.38 for predicting no change", "work of separation": "an error in a change of 1.04 J/m², against a bar of 0.45 and 0.54 for predicting no change"}}, "known_limit": "Against measurements of liquid metals on crystals with a gap, this method's works of separation did worse than predicting no change. They are those of ideal, clean faces, and can be many times the measured ones, above all on diamond, SiC and nitrides. Our DFT code often warns that a k-mesh, which is shifted off Γ, lacks the crystal's symmetry. For 107 bulk crystals with that warning, the HSE06 gaps were within 0.1 eV of VASP's. Its effect on the slabs is untested.", "warnings": ["Nothing tests how far the two crystals would react in time, or whether this interface could be grown. Other faces, endings or oxygen contents can give very different values."], "caution": "Some of these results are doubtful; see the notes after them.", "substrate": {"formula": "AlF3", "space_group": "R-3c", "lattice_lengths_A": [4.795, 4.795, 12.48], "face": "(01-12)", "cells_in_the_ending": 1, "outer_planes_before_relaxing": "F, F₂ at 1.4 Å, Al₂ at 1.7 Å, F₂ at 2.1 Å (the cut goes through a plane of F₂, and leaves it partly filled, with F)", "on_the_relaxed_bare_face": "each element's outermost atom lies at a depth of 0.0 Å for F and 1.6 Å for Al", "hse06_gap_eV": 10.75, "r2scan_rvv10_gap_without_spin_orbit_coupling_eV": 9.22, "spin_orbit_coupling_included": false, "bare_ionisation_energy_eV": 13.55, "bare_electron_affinity_eV": 2.8}, "film": {"formula": "NbN", "space_group": "Fm-3m", "lattice_lengths_A": [4.404, 4.404, 4.404], "face": "(100)", "cells_in_the_ending": 1, "outer_planes_before_relaxing": "NbN, NbN at 2.2 Å", "on_the_relaxed_bare_face": "each element's outermost atom lies at a depth of 0.0 Å for N and 0.4 Å for Nb", "note": "The lattice lengths are the unstrained crystal's, and the bare levels the strained film's.", "bare_work_function_eV": 3.13}, "fit": "5 cells of NbN(100) on 2 of AlF₃(01-12), with [01-3] along [20-2-1], in 47.9 Å² and 156 atoms; the film is strained by +1.5% and −2.6% in the plane and +0.5% along its normal", "values": {"electron_barrier_eV": 2.54, "hole_barrier_eV": 8.2, "work_of_separation_J_per_m2": 0.55, "shortest_distance_across_A": 2.17, "interface_dipole_eV": -2.21}, "standard_errors": {}, "definitions": {"electron_barrier_eV": "The substrate's conduction edge less the Fermi level.", "hole_barrier_eV": "The Fermi level less the substrate's valence edge.", "work_of_separation_J_per_m2": "The energy to part the interface into two relaxed slabs, with the film still strained.", "shortest_distance_across_A": "The shortest distance between an atom of the substrate and one of the film.", "interface_dipole_eV": "How far joining raises the film's levels against the substrate's, from where a common vacuum level puts them."}, "search": ["the learned potential PET-MAD, with D3's dispersion, relaxed 32 placings, and has a work of separation of 0.66 J/m² for this one", "AlF₃ ends, before relaxing and in one cell of its face, in F, F₂ at 1.4 Å, Al₂ at 1.7 Å, F₂ at 2.1 Å (the cut goes through a plane of F₂, and leaves it partly filled, with F)", "NbN ends, before relaxing and in one cell of its face, in NbN, NbN at 2.2 Å"], "other_endings": [], "bonding": "shortest distance across 2.17 Å (Nb–F, the film's atom first); contacts within 1.17 times their covalent radii and 0.7 Å of both atoms' shortest: Nb–F 4.2 per nm² at 2.17–2.19 Å", "structure": {"cell_A": [[4.795, 4.997, 0.0], [-4.795, 4.997, 0.0], [0.0, 0.0, 48.0]], "symbols": "F F F Al Al F F F F F F Al Al F F F F F F Al Al F F F F F F Al Al F F F F F F Al Al F F F F F F Al Al F F F F F F Al Al F F F F F F Al Al F F F F F F Al Al F F F F F F Al Al F F F F F F Al Al F F F F F F Al Al F F F Nb N Nb N Nb N Nb N Nb N Nb N Nb N Nb N Nb N Nb N Nb N Nb N Nb N Nb N Nb N Nb N Nb N Nb N Nb N Nb N Nb N Nb N Nb N Nb N Nb N Nb N Nb N Nb N Nb N Nb N", "substrate_atoms": 96, "positions_from_the_learned_potential_A": [[-0.48, 6.12, 6.88], [1.52, 2.05, 8.26], [1.11, 4.5, 8.2], [0.03, 5.98, 8.46], [2.39, 3.46, 8.81], [3.43, 4.88, 8.92], [-0.94, 7.48, 8.97], [1.85, 3.39, 10.45], [0.47, 0.88, 10.31], [3.83, 4.3, 11.75], [-1.44, 6.81, 11.75], [2.4, 3.29, 12.15], [0.01, 5.79, 12.07], [0.96, 2.27, 12.47], [1.44, 4.77, 12.47], [-0.48, 5.69, 13.85], [2.88, 3.19, 13.85], [1.44, 1.61, 15.23], [0.96, 4.11, 15.23], [-0.0, 5.59, 15.58], [2.4, 3.09, 15.58], [3.35, 4.57, 15.93], [-0.96, 7.07, 15.93], [1.91, 2.99, 17.31], [-4.31, 5.49, 17.31], [-0.96, 8.91, 18.68], [-1.44, 6.41, 18.68], [2.4, 2.89, 19.03], [-0.0, 5.39, 19.03], [0.96, 1.88, 19.38], [1.44, 4.38, 19.38], [-0.48, 5.29, 20.76], [-1.91, 7.79, 20.76], [-3.32, 6.19, 22.2], [0.96, 3.68, 22.18], [0.02, 5.19, 22.43], [2.43, 2.68, 22.49], [3.37, 4.17, 22.88], [-0.93, 6.66, 22.89], [1.98, 2.62, 24.34], [-4.31, 5.03, 24.16], [-1.04, 8.54, 25.97], [-1.4, 5.97, 25.66], [-2.48, 7.41, 26.11], [4.76, 4.98, 25.79], [0.8, 1.44, 26.25], [1.31, 3.94, 26.52], [-2.16, 6.95, 27.75], [-0.48, 1.12, 6.88], [1.52, 7.04, 8.26], [-3.69, 4.5, 8.2], [0.03, 0.99, 8.46], [-2.4, 3.46, 8.81], [-1.37, 4.88, 8.92], [-0.94, 2.48, 8.97], [-2.94, 3.39, 10.45], [0.47, 5.88, 10.31], [-0.96, 4.3, 11.75], [-1.44, 1.81, 11.75], [-2.39, 3.29, 12.15], [0.01, 0.79, 12.07], [0.96, 7.27, 12.47], [-3.35, 4.77, 12.47], [-0.48, 0.69, 13.85], [-1.91, 3.19, 13.85], [1.44, 6.61, 15.23], [-3.84, 4.11, 15.23], [-0.0, 0.59, 15.58], [-2.4, 3.09, 15.58], [-1.44, 4.57, 15.93], [-0.96, 2.07, 15.93], [1.91, 7.99, 17.31], [0.48, 5.49, 17.31], [-0.96, 3.91, 18.68], [3.35, 6.41, 18.68], [-2.4, 2.89, 19.03], [-0.0, 0.4, 19.03], [0.96, 6.87, 19.38], [-3.35, 4.38, 19.38], [4.31, 5.29, 20.76], [-1.91, 2.8, 20.76], [1.47, 6.2, 22.14], [0.97, 8.69, 22.16], [0.0, 0.19, 22.42], [-2.37, 2.69, 22.49], [-1.4, 4.17, 22.89], [-0.94, 1.66, 22.89], [1.93, 7.58, 24.3], [0.63, 5.11, 24.17], [-0.95, 3.57, 25.57], [3.29, 5.96, 25.78], [-2.4, 2.56, 26.06], [0.07, 5.01, 25.79], [0.94, 6.44, 26.42], [-3.47, 4.01, 26.34], [-1.81, 2.76, 27.69], [-1.52, 8.07, 40.84], [4.23, 5.07, 41.12], [4.23, 5.08, 38.92], [-1.52, 8.08, 38.72], [-1.52, 8.07, 36.56], [4.24, 5.07, 36.56], [4.25, 5.37, 34.46], [3.23, 3.41, 34.29], [-1.59, 8.24, 32.03], [4.22, 5.27, 32.21], [4.23, 5.36, 30.1], [-1.49, 8.43, 29.84], [0.4, 2.07, 40.84], [1.35, 4.07, 41.12], [1.36, 4.08, 38.92], [0.4, 2.08, 38.72], [0.4, 2.07, 36.56], [1.36, 4.07, 36.56], [1.3, 4.37, 34.46], [0.38, 2.36, 34.27], [0.38, 2.32, 31.98], [1.33, 4.38, 32.2], [1.35, 4.36, 30.08], [0.39, 2.37, 29.78], [-0.56, 5.07, 40.84], [0.39, 7.07, 41.12], [0.4, 7.08, 38.92], [-0.56, 5.08, 38.72], [-0.56, 5.07, 36.56], [0.4, 7.07, 36.56], [0.36, 7.41, 34.46], [-0.58, 5.41, 34.28], [-0.63, 5.35, 31.97], [0.37, 7.32, 32.22], [0.39, 7.37, 30.09], [-0.56, 5.34, 29.77], [-3.44, 4.07, 40.84], [-2.48, 6.07, 41.12], [-2.48, 6.08, 38.92], [-3.44, 4.08, 38.72], [-3.44, 4.07, 36.56], [-2.48, 6.07, 36.56], [-2.49, 6.39, 34.45], [-3.42, 4.38, 34.28], [-3.41, 4.29, 31.99], [-2.55, 6.28, 32.2], [-2.42, 6.46, 29.98], [-3.45, 4.38, 29.79], [2.31, 6.07, 40.84], [-1.52, 3.07, 41.12], [-1.52, 3.08, 38.92], [2.32, 6.08, 38.72], [2.32, 6.07, 36.56], [-1.52, 3.07, 36.56], [-1.49, 3.41, 34.46], [2.3, 6.39, 34.3], [2.35, 6.4, 32.02], [-1.49, 3.36, 32.2], [-1.6, 3.25, 29.98], [2.27, 6.3, 29.82]], "relaxed_positions_A": [[-0.48, 6.12, 6.88], [1.52, 2.05, 8.26], [1.11, 4.5, 8.2], [0.03, 5.98, 8.46], [2.39, 3.46, 8.81], [3.43, 4.88, 8.92], [-0.94, 7.48, 8.97], [1.85, 3.39, 10.45], [0.47, 0.88, 10.31], [3.83, 4.3, 11.75], [-1.44, 6.81, 11.75], [2.4, 3.29, 12.15], [0.01, 5.79, 12.07], [0.96, 2.27, 12.47], [1.44, 4.77, 12.47], [-0.48, 5.69, 13.85], [2.88, 3.19, 13.85], [1.44, 1.61, 15.23], [0.96, 4.11, 15.23], [0.0, 5.59, 15.58], [2.4, 3.09, 15.58], [3.35, 4.57, 15.93], [-0.96, 7.07, 15.93], [1.91, 2.99, 17.31], [-4.31, 5.49, 17.31], [-0.96, 8.91, 18.68], [-1.44, 6.41, 18.68], [2.4, 2.89, 19.03], [0.0, 5.39, 19.03], [0.96, 1.88, 19.38], [1.44, 4.38, 19.38], [-0.48, 5.29, 20.76], [-1.91, 7.79, 20.76], [-3.36, 6.2, 22.22], [0.94, 3.69, 22.12], [0.03, 5.2, 22.45], [2.39, 2.69, 22.5], [3.31, 4.19, 22.8], [-0.94, 6.68, 22.84], [1.95, 2.68, 24.26], [-4.48, 5.02, 24.28], [-1.08, 8.52, 25.88], [-1.37, 6.0, 25.45], [-2.46, 7.4, 26.01], [4.68, 5.02, 26.11], [0.81, 1.53, 26.13], [1.3, 3.95, 26.49], [-2.07, 6.78, 27.58], [-0.48, 1.12, 6.88], [1.52, 7.04, 8.26], [-3.69, 4.5, 8.2], [0.03, 0.99, 8.46], [-2.4, 3.46, 8.81], [-1.37, 4.88, 8.92], [-0.94, 2.48, 8.97], [-2.94, 3.39, 10.45], [0.47, 5.88, 10.31], [-0.96, 4.3, 11.75], [-1.44, 1.81, 11.75], [-2.39, 3.29, 12.15], [0.01, 0.79, 12.07], [0.96, 7.27, 12.47], [-3.35, 4.77, 12.47], [-0.48, 0.69, 13.85], [-1.91, 3.19, 13.85], [1.44, 6.61, 15.23], [-3.84, 4.11, 15.23], [0.0, 0.59, 15.58], [-2.4, 3.09, 15.58], [-1.44, 4.57, 15.93], [-0.96, 2.07, 15.93], [1.91, 7.99, 17.31], [0.48, 5.49, 17.31], [-0.96, 3.91, 18.68], [3.35, 6.41, 18.68], [-2.4, 2.89, 19.03], [0.0, 0.4, 19.03], [0.96, 6.87, 19.38], [-3.35, 4.38, 19.38], [4.31, 5.29, 20.76], [-1.91, 2.8, 20.76], [1.45, 6.23, 22.09], [0.96, 8.73, 22.17], [-0.03, 0.19, 22.53], [-2.4, 2.72, 22.5], [-1.42, 4.2, 22.85], [-0.97, 1.7, 22.86], [1.89, 7.6, 24.24], [0.67, 5.13, 24.14], [-0.94, 3.62, 25.42], [3.23, 6.02, 25.7], [-2.38, 2.6, 25.98], [0.08, 5.03, 25.77], [0.92, 6.47, 26.42], [-3.42, 4.02, 26.28], [-1.67, 2.84, 27.54], [-1.47, 7.89, 40.54], [4.28, 4.9, 40.82], [4.29, 4.9, 38.62], [-1.47, 7.9, 38.42], [-1.47, 7.89, 36.25], [4.29, 4.9, 36.25], [4.38, 5.31, 34.14], [3.43, 3.26, 34.0], [-1.46, 8.06, 31.75], [4.35, 5.13, 31.83], [4.37, 5.27, 29.61], [-1.35, 8.27, 29.56], [0.45, 1.9, 40.54], [1.41, 3.9, 40.82], [1.41, 3.9, 38.62], [0.45, 1.9, 38.42], [0.45, 1.9, 36.25], [1.41, 3.9, 36.25], [1.52, 4.32, 34.16], [0.56, 2.29, 33.95], [0.54, 2.17, 31.69], [1.51, 4.23, 31.86], [1.43, 4.13, 29.74], [0.53, 2.2, 29.37], [-0.51, 4.9, 40.54], [0.45, 6.89, 40.82], [0.45, 6.9, 38.62], [-0.51, 4.9, 38.42], [-0.51, 4.9, 36.25], [0.45, 6.89, 36.25], [0.55, 7.27, 34.17], [-0.4, 5.27, 33.95], [-0.42, 5.22, 31.67], [0.51, 7.14, 31.93], [0.54, 7.15, 29.76], [-0.47, 5.17, 29.42], [-3.39, 3.9, 40.54], [-2.43, 5.9, 40.82], [-2.43, 5.9, 38.62], [-3.39, 3.9, 38.42], [-3.38, 3.9, 36.25], [-2.42, 5.9, 36.25], [-2.34, 6.26, 34.13], [-3.3, 4.24, 33.99], [-3.35, 4.06, 31.73], [-2.41, 6.06, 31.91], [-2.31, 6.3, 29.7], [-3.3, 4.21, 29.56], [2.37, 5.89, 40.54], [-1.47, 2.9, 40.82], [-1.47, 2.9, 38.62], [2.37, 5.9, 38.42], [2.37, 5.9, 36.25], [-1.47, 2.9, 36.25], [-1.35, 3.32, 34.16], [2.48, 6.28, 33.95], [2.5, 6.28, 31.68], [-1.34, 3.27, 31.92], [-1.45, 3.1, 29.69], [2.4, 6.1, 29.41]], "largest_force_eV_per_A": 0.128}, "notes_on_the_results": {"warnings": ["AlF₃'s bare levels, and so the dipole, are those of its partly filled plane, and may be far from a real surface's. So may the line-up, where the crystals hardly bond."]}, "run_times": ["structure search with the learned potential PET-MAD and D3 (156 atoms): 494 s on 16 vCPUs (AMD EPYC).", "r²SCAN+rVV10 potentials and edges of a bulk crystal in our DFT code (8 atoms): 9 s on 16 vCPUs (AMD EPYC).", "HSE06 band edges of a bulk crystal in our DFT code (8 atoms): 10 s on 16 vCPUs (Intel Xeon).", "r²SCAN+rVV10 relaxation of a slab in our DFT code, 4 runs (60 to 156 atoms): 103 to 539 s each on 16 vCPUs (Intel Xeon).", "r²SCAN+rVV10 single point of a slab in our DFT code (156 atoms): 197 s on 60 vCPUs (Intel Xeon).", "r²SCAN+rVV10 single point of a slab in our DFT code, 2 runs (60 to 96 atoms): 143 to 356 s each on 16 vCPUs (Intel Xeon)."]}